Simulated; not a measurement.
{"material": "Fddd RuAl₂(001) on Pn-3m SiC₂N₄(111)", "family": "junctions of semiconductors and insulators", "design": {"substrate": "SiC2N4", "film": "RuAl2", "fit": 1}, "method": "One abrupt interface between two stoichiometric slabs in vacuum, at 0 K, with the film strained to the substrate. Indices are on the axes of each space group's standard setting. Each crystal was relaxed beforehand in r²SCAN+rVV10 in VASP. The learned potential PET-MAD ranked its faces and endings, and with D3 chose the arrangement, and but for magnetic metals and some other magnets set the film's thinning and inner displacements and each slab's far face, which DFT holds as they are. r²SCAN+rVV10 in our DFT code (PAW, 480 eV, dipole correction) relaxed up to 6 Å on each side of the interface, and the same atoms of each slab alone, for up to three pairs of endings. The values are those of the pair with the highest work of separation less the cost of its two cuts, which is the potential's less what the bare slabs gain in DFT. That pair's bare substrate is then looked up in a table, made once beforehand, of the slabs that this library's calculations relaxed for the same cut of that face. The lowest in the same cell and on the same k-mesh is taken, unless one on another mesh, or in a smaller cell that tiles this one, is clearly lower. Any with more paired anions is passed over. The table's slab is run as it stands, in this cell and on this k-mesh, and here it's 0.51 J/m² lower than the search's own. So the work of separation, the substrate's bare levels and the dipole are that slab's. The bare film is the search's own, and may not be its lowest. The field that carries the joined cell's band edges to the interface is still fitted with the search's own slab. Band edges are those of the unstrained bulk crystals in HSE06, plus any spin–orbit shift, lined up by the atoms' potentials in each slab's middle, and followed to the interface along any field there. The spin–orbit shifts of RuAl₂ are HSE06's own, on that build. They're how far the whole zone's edges move, against the mean potential, when the coupling is turned on.", "check_against_measurements": {"summary": "The valence offsets were compared with published measurements on 103 pairs, whatever face was measured, and the conduction offsets on 40, many of them derived from measured gaps. They were 0.91 and 0.93 eV off (root mean square). Half of the valence offsets were within 0.38 eV, but 19 missed by over 1 eV, and the worst by 3.9 eV. Sorted afterwards, those with a face that is said to be made neutral by a partly filled plane, or with a warning of a field, did no better than predicting no change, and those with a gap of over 6 eV were about 1.2 eV off. The work and the dipole are unchecked. About a fifth of the library was added after this comparison: most of its magnets, ordered alloys and semimetals, every crystal of over 24 atoms, and those with Pr, Nd or a noble gas.", "properties": {"valence offset": {"bar": "missed, with a mean error in a change of 0.92 eV, against a bar of 0.35 and 1.76 for predicting no change", "least_change_taken_as_resolved": "0.95 eV"}, "conduction offset": {"bar": "missed, with a mean error in a change of 0.70 eV, against a bar of 0.35 and 1.42 for predicting no change", "least_change_taken_as_resolved": "0.95 eV"}}}, "warnings": ["Nothing tests how far the two crystals would react in time, or whether this interface could be grown. Other faces, endings or oxygen contents can give very different values."], "caution": "Some of these results are doubtful; see the notes after them.", "substrate": {"formula": "SiC2N4", "space_group": "Pn-3m", "lattice_lengths_A": [6.639, 6.639, 6.639], "face": "(111)", "cells_in_the_ending": 1, "outer_planes_before_relaxing": "SiN, N₃ at 0.8 Å, C₄ at 1.2 Å, N₃ at 1.6 Å", "on_the_relaxed_bare_face": "each element's outermost atom lies at a depth of 0.0 Å for N, 0.4 Å for C and 0.8 Å for Si", "hse06_gap_eV": 5.56, "r2scan_rvv10_gap_without_spin_orbit_coupling_eV": 4.79, "spin_orbit_coupling_included": false, "bare_ionisation_energy_eV": null, "bare_electron_affinity_eV": null}, "film": {"formula": "RuAl2", "space_group": "Fddd", "lattice_lengths_A": [4.699, 7.963, 8.772], "face": "(001)", "cells_in_the_ending": 1, "outer_planes_before_relaxing": "RuAl₂, RuAl₂ at 2.2 Å", "on_the_relaxed_bare_face": "each element's outermost atom lies at a depth of 0.0 Å for Al and 0.1 Å for Ru", "note": "The lattice lengths are the unstrained crystal's, and the bare levels the strained film's.", "hse06_gap_eV": 0.59, "r2scan_rvv10_gap_without_spin_orbit_coupling_eV": 0.18, "spin_orbit_coupling_included": true, "bare_ionisation_energy_eV": 4.33, "bare_electron_affinity_eV": 3.74}, "fit": "4 cells of RuAl₂(001) on 1 of SiC₂N₄(111), with [1-10] along [10-1], in 76.4 Å² and 202 atoms; the film is strained by +2.1% and −0.1% in the plane and −0.2% along its normal", "values": {"valence_offset_eV": 3.14, "conduction_offset_eV": -1.83, "work_of_separation_J_per_m2": 0.87, "shortest_distance_across_A": 2.02, "interface_dipole_eV": null, "alignment": "straddling (type I), with the lower conduction edge in RuAl₂ and the higher valence edge in RuAl₂"}, "standard_errors": {}, "definitions": {"valence_offset_eV": "The film's valence edge less the substrate's.", "conduction_offset_eV": "The film's conduction edge less the substrate's.", "work_of_separation_J_per_m2": "The energy to part the interface into two relaxed slabs, with the film still strained.", "shortest_distance_across_A": "The shortest distance between an atom of the substrate and one of the film.", "interface_dipole_eV": "How far joining raises the film's levels against the substrate's, from where a common vacuum level puts them."}, "search": ["the learned potential PET-MAD, with D3's dispersion, relaxed 32 placings, and has a work of separation of 1.44 J/m² for this one, against its own bare slabs", "SiC₂N₄ ends, before relaxing and in one cell of its face, in SiN, N₃ at 0.8 Å, C₄ at 1.2 Å, N₃ at 1.6 Å", "RuAl₂ ends, before relaxing and in one cell of its face, in RuAl₂, RuAl₂ at 2.2 Å"], "other_endings": [], "bonding": "shortest distance across 2.02 Å (Al–N, the film's atom first); contacts within 1.17 times their covalent radii and 0.7 Å of both atoms' shortest: Al–N 2.6 per nm² at 2.02–2.09 Å, Ru–N 1.3 per nm² at 2.27 Å, Ru–Si 1.3 per nm² at 2.37 Å", "structure": {"cell_A": [[9.39, 0.0, 0.0], [-4.695, 8.132, 0.0], [0.0, 0.0, 53.76]], "symbols": "N Si N N N C C C C N N N Si N N Si N N N C C C C N N N Si N N Si N N N C C C C N N N Si N N Si N N N C C C C N N N Si N N Si N N N C C C C N N N Si N Ru Al Al Ru Al Al Ru Al Al Ru Al Al Ru Al Al Ru Al Al Ru Al Al Ru Al Al Ru Al Al Ru Al Al Ru Al Al Ru Al Al Ru Al Al Ru Al Al Ru Al Al Ru Al Al Ru Al Al Ru Al Al Ru Al Al Ru Al Al Ru Al Al Ru Al Al Ru Al Al Ru Al Al Ru Al Al Ru Al Al Ru Al Al Ru Al Al Ru Al Al Ru Al Al Ru Al Al Ru Al Al Ru Al Al Ru Al Al Ru Al Al Ru Al Al Ru Al Al Ru Al Al Ru Al Al Ru Al Al Ru Al Al Ru Al Al Ru Al Al Ru Al Al", "substrate_atoms": 70, "positions_from_the_learned_potential_A": [[8.86, 0.62, 6.56], [-0.16, 5.29, 7.96], [1.47, 5.18, 7.94], [-1.08, 3.93, 7.75], [-0.88, 6.76, 7.96], [9.13, 0.3, 7.68], [2.37, 4.34, 8.04], [7.15, 3.52, 7.84], [-0.58, 7.96, 8.08], [3.31, 3.6, 8.09], [6.02, 3.11, 7.87], [4.3, 0.99, 8.18], [4.57, 2.59, 8.65], [-4.64, 8.08, 8.85], [4.73, 2.71, 10.29], [-4.69, 8.13, 10.47], [-3.33, 7.33, 11.11], [3.33, 7.34, 11.12], [0.01, 1.57, 11.14], [4.69, 2.71, 11.5], [-2.35, 6.78, 11.5], [2.35, 6.78, 11.5], [-0.0, 2.71, 11.5], [-1.37, 6.21, 11.9], [1.37, 6.21, 11.9], [-0.0, 3.84, 11.9], [0.0, 5.42, 12.46], [4.69, 2.71, 12.71], [0.0, 5.42, 14.13], [4.69, 2.71, 14.38], [6.06, 1.92, 14.94], [3.33, 1.92, 14.94], [4.69, 4.29, 14.94], [0.0, 5.42, 15.34], [7.04, 1.36, 15.34], [2.35, 1.36, 15.34], [4.69, 5.42, 15.34], [8.02, 0.79, 15.74], [1.37, 0.79, 15.74], [4.69, 6.55, 15.74], [0.0, 0.0, 16.3], [0.0, 5.42, 16.54], [0.0, 0.0, 17.97], [-0.0, 5.42, 18.21], [1.37, 4.63, 18.77], [-1.37, 4.63, 18.77], [0.0, 7.0, 18.77], [0.0, 0.0, 19.17], [2.35, 4.07, 19.17], [-2.35, 4.07, 19.17], [4.69, -0.0, 19.17], [3.29, 3.48, 19.63], [6.05, 3.48, 19.5], [4.67, 1.1, 19.66], [4.7, 2.71, 20.07], [4.61, 8.02, 20.37], [4.86, 2.87, 21.79], [9.2, 0.19, 22.0], [-3.32, 8.02, 22.69], [3.48, 7.18, 22.84], [-0.65, 1.79, 22.29], [5.2, 3.41, 22.79], [-2.38, 7.36, 22.25], [2.35, 6.73, 22.56], [-0.59, 3.0, 22.43], [-1.41, 6.73, 21.91], [1.28, 6.24, 22.35], [-0.64, 4.19, 22.64], [-0.34, 5.9, 23.06], [5.43, 3.95, 23.89], [-1.98, 4.62, 47.0], [7.41, 1.88, 47.2], [0.36, 3.31, 47.2], [5.06, 4.62, 44.87], [7.37, 3.28, 44.94], [0.39, 1.91, 44.95], [6.23, 2.59, 42.72], [-0.79, 3.93, 42.75], [8.55, 1.25, 42.75], [-0.82, 2.59, 40.56], [1.5, 1.25, 40.56], [6.25, 3.93, 40.56], [-1.99, 4.62, 38.37], [7.43, 1.89, 38.37], [0.33, 3.29, 38.37], [5.05, 4.62, 36.18], [7.37, 3.29, 36.18], [0.39, 1.9, 36.18], [6.23, 2.59, 33.99], [-0.79, 3.93, 33.99], [8.54, 1.25, 33.99], [-0.82, 2.59, 31.8], [1.5, 1.25, 31.8], [6.25, 3.93, 31.8], [-2.0, 4.62, 29.64], [7.43, 1.9, 29.63], [0.32, 3.28, 29.64], [5.05, 4.65, 27.42], [7.4, 3.28, 27.44], [0.42, 1.9, 27.46], [6.26, 2.55, 25.4], [-0.74, 3.95, 25.22], [8.53, 1.28, 25.27], [2.71, 4.62, 47.0], [2.71, 1.88, 47.2], [5.06, 3.31, 47.2], [0.36, 4.62, 44.87], [2.68, 3.28, 44.94], [5.08, 1.91, 44.95], [1.53, 2.59, 42.72], [3.91, 3.93, 42.75], [3.85, 1.25, 42.75], [3.88, 2.59, 40.56], [6.2, 1.25, 40.56], [1.56, 3.93, 40.56], [2.71, 4.62, 38.37], [2.73, 1.89, 38.37], [5.02, 3.29, 38.37], [0.36, 4.62, 36.18], [2.68, 3.29, 36.18], [5.08, 1.9, 36.18], [1.53, 2.59, 33.99], [3.91, 3.93, 33.99], [3.85, 1.25, 33.99], [3.88, 2.59, 31.8], [6.2, 1.25, 31.8], [1.56, 3.93, 31.8], [2.71, 4.62, 29.64], [2.74, 1.88, 29.62], [5.02, 3.3, 29.61], [0.37, 4.64, 27.51], [2.71, 3.3, 27.45], [5.08, 1.87, 27.44], [1.58, 2.61, 25.41], [3.85, 3.97, 25.18], [3.83, 1.18, 25.23], [0.37, 0.56, 47.0], [5.06, 5.94, 47.2], [-1.98, 7.38, 47.2], [7.4, 0.56, 44.87], [5.02, 7.34, 44.94], [-1.96, 5.97, 44.95], [3.88, 6.66, 42.72], [-3.13, 7.99, 42.75], [6.2, 5.32, 42.75], [-3.17, 6.66, 40.56], [-0.85, 5.32, 40.56], [3.91, 7.99, 40.56], [0.36, 0.56, 38.37], [5.08, 5.96, 38.37], [-2.02, 7.35, 38.37], [7.4, 0.56, 36.18], [5.02, 7.35, 36.18], [-1.96, 5.96, 36.18], [3.88, 6.66, 33.99], [-3.13, 7.99, 33.99], [6.2, 5.32, 33.99], [-3.17, 6.66, 31.8], [-0.85, 5.32, 31.8], [3.91, 7.99, 31.8], [0.36, 0.55, 29.64], [5.07, 5.99, 29.59], [-2.02, 7.34, 29.62], [7.42, 0.56, 27.52], [5.08, 7.39, 27.32], [-1.98, 5.94, 27.41], [3.84, 6.74, 25.27], [-3.15, 8.1, 24.92], [6.17, 5.34, 25.11], [5.06, 0.56, 47.0], [0.37, 5.94, 47.2], [2.71, 7.38, 47.2], [2.71, 0.56, 44.87], [0.33, 7.34, 44.94], [2.74, 5.97, 44.95], [-0.81, 6.66, 42.72], [1.56, 7.99, 42.75], [1.51, 5.32, 42.75], [1.53, 6.66, 40.56], [3.85, 5.32, 40.56], [-0.79, 7.99, 40.56], [5.05, 0.56, 38.37], [0.39, 5.96, 38.37], [2.68, 7.35, 38.37], [2.7, 0.56, 36.18], [0.33, 7.35, 36.18], [2.73, 5.96, 36.18], [-0.82, 6.66, 33.99], [1.56, 7.99, 33.99], [1.5, 5.32, 33.99], [1.53, 6.66, 31.8], [3.85, 5.32, 31.8], [-0.79, 7.99, 31.8], [5.05, 0.56, 29.65], [0.39, 5.96, 29.64], [2.67, 7.35, 29.64], [2.72, 0.52, 27.48], [0.33, 7.33, 27.46], [2.77, 6.0, 27.44], [-0.78, 6.57, 25.27], [1.53, 8.09, 25.28], [1.52, 5.28, 25.28]], "relaxed_positions_A": [[8.86, 0.62, 6.56], [-0.16, 5.29, 7.96], [1.47, 5.18, 7.94], [-1.08, 3.93, 7.75], [-0.88, 6.76, 7.96], [9.13, 0.3, 7.68], [2.37, 4.34, 8.04], [7.15, 3.52, 7.84], [-0.58, 7.96, 8.08], [3.31, 3.6, 8.09], [6.02, 3.11, 7.87], [4.3, 0.99, 8.18], [4.57, 2.59, 8.65], [-4.64, 8.08, 8.85], [4.73, 2.71, 10.29], [-4.69, 8.13, 10.47], [-3.33, 7.33, 11.11], [3.33, 7.34, 11.12], [0.01, 1.57, 11.14], [4.69, 2.71, 11.5], [-2.35, 6.78, 11.5], [2.35, 6.78, 11.5], [0.0, 2.71, 11.5], [-1.37, 6.21, 11.9], [1.37, 6.21, 11.9], [0.0, 3.84, 11.9], [0.0, 5.42, 12.46], [4.69, 2.71, 12.71], [0.0, 5.42, 14.13], [4.69, 2.71, 14.38], [6.06, 1.92, 14.94], [3.33, 1.92, 14.94], [4.69, 4.29, 14.94], [0.0, 5.42, 15.34], [7.04, 1.36, 15.34], [2.35, 1.36, 15.34], [4.69, 5.42, 15.34], [8.02, 0.79, 15.74], [1.37, 0.79, 15.74], [4.69, 6.55, 15.74], [0.0, 0.0, 16.3], [0.0, 5.42, 16.54], [0.0, 0.0, 17.97], [0.0, 5.42, 18.21], [1.37, 4.63, 18.77], [-1.37, 4.63, 18.77], [0.0, 7.0, 18.77], [0.0, 0.0, 19.17], [2.35, 4.07, 19.17], [-2.35, 4.07, 19.17], [4.69, 0.0, 19.17], [3.31, 3.48, 19.59], [6.04, 3.49, 19.49], [4.68, 1.11, 19.63], [4.7, 2.71, 20.11], [4.64, 8.05, 20.37], [4.81, 2.81, 21.8], [9.23, 0.22, 22.01], [-3.28, 8.07, 22.67], [3.5, 7.19, 22.77], [-0.62, 1.82, 22.28], [5.18, 3.4, 22.78], [-2.35, 7.4, 22.2], [2.36, 6.76, 22.51], [-0.52, 3.04, 22.35], [-1.39, 6.76, 21.89], [1.28, 6.29, 22.31], [-0.5, 4.23, 22.46], [-0.32, 5.91, 23.03], [5.43, 3.96, 23.85], [-1.98, 4.61, 47.04], [7.41, 1.87, 47.24], [0.37, 3.3, 47.24], [5.06, 4.61, 44.91], [7.37, 3.27, 44.98], [0.39, 1.9, 44.99], [6.23, 2.58, 42.76], [-0.78, 3.92, 42.79], [8.55, 1.25, 42.79], [-0.81, 2.58, 40.6], [1.51, 1.25, 40.6], [6.26, 3.92, 40.6], [-1.98, 4.61, 38.41], [7.43, 1.89, 38.41], [0.33, 3.28, 38.41], [5.05, 4.62, 36.22], [7.38, 3.28, 36.22], [0.39, 1.89, 36.22], [6.23, 2.58, 34.03], [-0.78, 3.92, 34.03], [8.55, 1.24, 34.03], [-0.81, 2.58, 31.84], [1.51, 1.25, 31.84], [6.26, 3.92, 31.84], [-2.0, 4.63, 29.67], [7.43, 1.88, 29.67], [0.33, 3.28, 29.67], [5.04, 4.64, 27.43], [7.36, 3.26, 27.51], [0.4, 1.91, 27.5], [6.29, 2.52, 25.39], [-0.77, 3.94, 25.35], [8.55, 1.24, 25.31], [2.72, 4.61, 47.04], [2.72, 1.87, 47.24], [5.06, 3.3, 47.24], [0.37, 4.61, 44.91], [2.68, 3.27, 44.98], [5.09, 1.9, 44.99], [1.54, 2.58, 42.76], [3.91, 3.92, 42.79], [3.86, 1.25, 42.79], [3.88, 2.58, 40.6], [6.2, 1.25, 40.6], [1.56, 3.92, 40.6], [2.71, 4.61, 38.41], [2.74, 1.89, 38.41], [5.03, 3.28, 38.41], [0.36, 4.62, 36.22], [2.68, 3.28, 36.22], [5.08, 1.89, 36.22], [1.54, 2.58, 34.03], [3.91, 3.92, 34.03], [3.85, 1.24, 34.03], [3.88, 2.58, 31.84], [6.2, 1.25, 31.84], [1.56, 3.92, 31.84], [2.72, 4.61, 29.66], [2.74, 1.87, 29.65], [5.02, 3.29, 29.64], [0.36, 4.63, 27.52], [2.7, 3.3, 27.47], [5.06, 1.86, 27.45], [1.58, 2.59, 25.4], [3.84, 3.97, 25.2], [3.84, 1.16, 25.2], [0.37, 0.55, 47.04], [5.06, 5.93, 47.24], [-1.98, 7.37, 47.24], [7.41, 0.55, 44.91], [5.03, 7.33, 44.98], [-1.95, 5.96, 44.99], [3.89, 6.65, 42.76], [-3.13, 7.98, 42.79], [6.21, 5.31, 42.79], [-3.16, 6.65, 40.6], [-0.84, 5.31, 40.6], [3.91, 7.98, 40.6], [0.36, 0.55, 38.41], [5.09, 5.95, 38.41], [-2.01, 7.34, 38.41], [7.4, 0.55, 36.22], [5.03, 7.34, 36.22], [-1.96, 5.95, 36.22], [3.88, 6.65, 34.03], [-3.13, 7.98, 34.03], [6.2, 5.31, 34.03], [-3.16, 6.65, 31.84], [-0.84, 5.31, 31.84], [3.91, 7.98, 31.84], [0.36, 0.54, 29.66], [5.07, 5.97, 29.62], [-2.01, 7.33, 29.65], [7.4, 0.55, 27.51], [5.07, 7.38, 27.37], [-1.98, 5.92, 27.44], [3.81, 6.74, 25.27], [-3.12, 8.04, 25.0], [6.18, 5.32, 25.15], [5.07, 0.55, 47.04], [0.37, 5.93, 47.24], [2.72, 7.37, 47.24], [2.71, 0.55, 44.91], [0.33, 7.33, 44.98], [2.74, 5.96, 44.99], [-0.81, 6.65, 42.76], [1.57, 7.98, 42.79], [1.51, 5.31, 42.79], [1.53, 6.65, 40.6], [3.85, 5.31, 40.6], [-0.78, 7.98, 40.6], [5.06, 0.55, 38.41], [0.39, 5.95, 38.41], [2.68, 7.34, 38.41], [2.71, 0.55, 36.22], [0.33, 7.34, 36.22], [2.74, 5.95, 36.22], [-0.81, 6.65, 34.03], [1.57, 7.98, 34.03], [1.51, 5.31, 34.03], [1.53, 6.65, 31.84], [3.85, 5.31, 31.84], [-0.78, 7.98, 31.84], [5.05, 0.56, 29.67], [0.39, 5.96, 29.67], [2.67, 7.35, 29.67], [2.71, 0.51, 27.47], [0.33, 7.32, 27.48], [2.77, 5.99, 27.48], [-0.78, 6.56, 25.26], [1.52, 8.08, 25.28], [1.52, 5.3, 25.32]], "largest_force_eV_per_A": 0.03}, "notes_on_the_results": {"warnings": ["Alone, the slab of SiC₂N₄ has states deep in its gap, as a face that isn't fully reconstructed does. Its bare levels, the dipole and the work may therefore be far from a real surface's, and so may the line-up where the crystals hardly bond.", "Alone, the slab of RuAl₂ has states deep in its gap, as a face that isn't fully reconstructed does. Its bare levels, the dipole and the work may therefore be far from a real surface's, and so may the line-up where the crystals hardly bond.", "The joined cell has next to no gap in r²SCAN, so the offsets depend on how the states there are filled.", "The joined cell has rearranged, moving an atom of N in SiC₂N₄ by 1.6 Å, and another search could end elsewhere.", "Alone, the slab of SiC₂N₄ has rearranged, moving an atom of N by 3.1 Å. Its bare levels are that slab's, and the work is measured against it.", "The method joins the film to the table's slab again only where under 0.5 J/m² of work is left, so this joined cell is the search's own, and may not be the lowest. A lower one would have a higher work, and could have another line-up and dipole.", "The comparison with measurements had each search's own bare slabs and joined cell, so it doesn't test a work that is found this way.", "The comparison with measurements had no search of the whole zone, and took every spin–orbit shift from r²SCAN, so it doesn't test how the edges of RuAl₂ are found here."], "why_null": "Values of bare_ionisation_energy_eV, bare_electron_affinity_eV and interface_dipole_eV that aren't known to be sound are left out."}, "run_times": ["structure search with the learned potential PET-MAD and D3 (202 atoms): 1,077 s on 16 vCPUs (AMD EPYC).", "r²SCAN+rVV10 potentials and edges of a bulk crystal in our DFT code, 2 runs (6 to 14 atoms): 5 to 6 s each on 16 vCPUs (AMD EPYC).", "HSE06 band edges of a bulk crystal in our DFT code, 2 runs (6 to 14 atoms): 7 to 12 s each on 16 vCPUs (AMD EPYC, Intel Xeon).", "r²SCAN+rVV10 relaxation of a slab in our DFT code, 4 runs (70 to 202 atoms): 60 to 848 s each on 16 vCPUs (Intel Xeon).", "r²SCAN+rVV10 single point of a slab in our DFT code, 3 runs (70 to 202 atoms): 56 to 281 s each on 16 vCPUs (AMD EPYC, Intel Xeon).", "r²SCAN+rVV10 single point of the table's slab in our DFT code (70 atoms): 31 s on 16 vCPUs (AMD EPYC).", "HSE06 band edges of SiC₂N₄, at listed points and over the zone, in our DFT code (14 atoms): 13 s on 16 vCPUs (AMD EPYC).", "HSE06 band edges of RuAl₂, at listed points and over the zone, in our DFT code (6 atoms): 12 s on 16 vCPUs (AMD EPYC).", "HSE06 band edges of RuAl₂ over the zone, without and with spin–orbit coupling, each started from r²SCAN, in our DFT code (6 atoms): 139 s on 16 vCPUs (Intel Xeon)."]}